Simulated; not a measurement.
{"series": "Pairs of a vacancy of O with a defect on a site of O in bixbyite Sc2O3, at the charge +1", "what_changes": "the partner", "about": "These values are gathered from the members' own records, and the series may have further members that aren't given here. A pair of members is compared in the methods that have both. The methods disagree on it if two put it in opposite orders, each by more than any stated margin, and it's otherwise too close to tell if one is within that margin. Signs are counted likewise. A percentage is null where the mean size is within the margin. Agreement between methods doesn't show that they're right.", "quantities": [{"quantity": "the relaxation volume with the Fermi level tied to the conduction band's edge, in Å³", "methods_and_checks": ["Plane-wave PAW DFT, from supercells' stresses, with each method on its own lattice. Against measurements, and as a share of their mean size, HSE06 missed the volumes of 12 dopants in Si, Ge, GaAs and diamond by 20% on average, the pressure shifts of 16 levels in Si, Ge, GaAs and InP by 19%, and the traceless dipoles of 6 defects in Si and diamond by 26%, with every clear sign right. Most of those levels' shifts are largely the band's own. No other host was checked, and so no oxide or nitride."], "members": [{"member": "F on a site of O", "HSE06": 2.5, "DD-r²SCAN": 2.3, "r²SCAN": 2.6}, {"member": "N on a site of O", "HSE06": 5.1, "DD-r²SCAN": 5.0, "r²SCAN": 5.1}, {"member": "a vacancy of O", "HSE06": 1.9, "DD-r²SCAN": 2.0, "r²SCAN": 2.2}], "agreement": {"margin": 0.7, "all methods": {"on_each_member's_sign": {"agree": 3, "disagree": 0}, "on_each_pair's_order": {"agree": 2, "disagree": 0, "too_close_to_tell": 1}}, "DD-r²SCAN against HSE06": {"on_each_member's_sign": {"agree": 3, "disagree": 0}, "on_each_pair's_order": {"agree": 2, "disagree": 0, "too_close_to_tell": 1}, "mean_difference": -0.0667, "mean_absolute_difference_as_percent_of_the_mean_size": 4.2, "mean_absolute_difference_in_changes_between_members_as_percent_of_their_mean_size": 9.4}, "r²SCAN against HSE06": {"on_each_member's_sign": {"agree": 3, "disagree": 0}, "on_each_pair's_order": {"agree": 2, "disagree": 0, "too_close_to_tell": 1}, "mean_difference": 0.133, "mean_absolute_difference_as_percent_of_the_mean_size": 4.2, "mean_absolute_difference_in_changes_between_members_as_percent_of_their_mean_size": 9.4}}}]}